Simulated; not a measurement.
{"formula": "FrAl5S8", "space_group": "C2/m", "property": "band gap", "method": {"name": "HSE06, without phonons or spin–orbit coupling, but for the values that name the coupling", "program": "dft", "known_error": "In our tests on 150 semiconductors to which it gave 1 to 4 eV, HSE06 missed the measured gap by 0.3 eV on average, and was up to about 1 eV too narrow in ionic ones."}, "notes": ["HSE06's band edges were sought on its k-mesh, at points where the ground state's bands lie at or near their edges, and where its own levels pointed to a narrower gap. So a place that symmetry doesn't fix is usually taken from those bands, and is only rough.", "The change that spin–orbit coupling makes to the gap is from HSE06 made self-consistent with it.", "In our tests on 16 gaps under 4 eV, HSE06 with the coupling was 0.2 eV narrower than measured on average, and it can be 1 eV narrower in an ionic crystal.", "Coordinates of k are in the reciprocal axes of the conventional cell.", "The remaining notes are on the crystal's structure and ground state.", "Nearly all the compounds of Fr from which the hull is built are copies of like elements' compounds, so a missing competing phase is likelier than usual."], "structure": {"cell": {"a": 17.947, "b": 3.57, "c": 8.874, "beta": 104.49}, "sites": [["Fr", "2a", 0, 0, 0], ["Al", "2d", 0, 0.5, 0.5], ["Al", "4i", 0.1557, 0, 0.4654], ["Al", "4i", 0.2061, 0, 0.8439], ["S", "4i", 0.0789, 0, 0.648], ["S", "4i", 0.2601, 0, 0.345], ["S", "4i", 0.3296, 0, 0.0159], ["S", "4i", 0.4143, 0, 0.6672]], "relaxed_in": "r²SCAN", "starting_structure": "a guess, made by putting other elements into another crystal's structure, with its cell estimated from like compounds, by learned potentials and a fit to DFT's volumes"}, "values": {"band_gap_eV": 2.89, "gap_type": "indirect", "valence_top_at": "Γ", "conduction_bottom_at": "near k = (1, 0.38, −0.5)", "least_direct_gap_eV": 3.34, "least_direct_gap_at": "near k = (1, 0.35, −0.5)", "band_gap_with_spin_orbit_eV": 2.84, "least_direct_gap_with_spin_orbit_eV": 3.34}, "ground_state": {"method": "r²SCAN", "program": "dft", "energy_above_hull_meV_per_atom": 49, "band_gap_eV": 2.45, "band_gap_with_spin_orbit_eV": 2.4, "magnetic_order": "none"}, "run_times": {"this_property": ["HSE06 single point with band energies, 2 runs (14 atoms): 13 s (15 k-points, bands at 2 k-points) and 14 s (60 k-points, bands at 6 k-points) on 16 vCPUs.", "HSE06+SOC single point with band energies (14 atoms, 15 k-points, bands at 2 k-points): 3.7 min on 32 vCPUs (Intel Xeon).", "Together these used 2.1 vCPU-hours."]}}